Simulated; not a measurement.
{"formula": "Zr3Ir4Ge2Si2", "space_group": "Immm", "property": "Bader charges", "method": {"name": "r²SCAN, with Bader's analysis of the density", "program": "our DFT code", "known_error": "In our tests on over 100 crystals, our DFT code's and VASP's mean charges of an element differed by 0.01 e in the median, and by about 0.3 e at most, in perchlorates, where our DFT code's match a calculation with all the electrons."}, "notes": ["A Bader charge is not an oxidation state: in a salt it's usually smaller, and in an alloy it also counts how the atoms share the space.", "Our own script averages the atoms' charges, and gives any maximum of the density on a bond between two like atoms of a non-metal or metalloid to those atoms.", "Electrons between the atoms, as in an electride, count as an atom's unless the density has a maximum there.", "The values leave out spin–orbit coupling."], "values": {"mean_charges_e": {"Zr": 1.69, "Ir": -1.34, "Ge": -0.69, "Si": 0.85}, "mean_basin_volumes_Å3": {"Zr": 13.6, "Ir": 20.1, "Ge": 18.3, "Si": 10.2}}, "structure": {"cell": {"a": 3.901, "b": 6.902, "c": 13.217}, "sites": [["Zr", "2a", 0, 0, 0], ["Zr", "4j", 0.5, 0, 0.3757], ["Ir", "8l", 0, 0.2972, 0.3236], ["Ge", "4h", 0, 0.1963, 0.5], ["Si", "4i", 0, 0, 0.2176]], "relaxed_in": "r²SCAN", "starting_structure": "a guess, made by putting other elements into another crystal's structure, and relaxing or resizing it with learned potentials"}, "ground_state": {"method": "r²SCAN", "program": "our DFT code", "energy_above_hull_meV_per_atom": 20, "magnetic_order": "none"}, "run_times": {"this_property": ["Our DFT code, r²SCAN single point with Bader charges (11 atoms, 540 k-points): 53 s on 4 vCPUs (AMD EPYC)."]}}